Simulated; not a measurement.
{"property": "nucleation of a metal on a surface: a small cluster, flat against heaped", "metal": "W", "atoms": 6, "substrate": "bare β-Si₃N₄(0001)", "series": ["W clusters on bare β-Si₃N₄(0001), by the number of atoms", "Clusters of 6 atoms on bare β-Si₃N₄(0001), by the metal", "Clusters of 6 W atoms, by the substrate"], "slab": "The slab was cut from the bulk crystal, with five atomic planes. Its lowest layers are held at the bulk's places, and their cut bonds are capped with H. Its top was annealed with the learned potential PET-MAD-S 1.6, and r²SCAN+rVV10 then chose among several forms. Its cell has 123 atoms. This is the cleaved face, whose threefold Si and twofold N atoms have states in the gap. The crystal's own narrow channels run straight through the slab, to its held back. So a structure in which the slab's atoms have moved far can count some of that gain as binding.", "method": "Plane-wave PAW DFT, with a dipole correction, a 2×2 k-mesh and 0.03 eV of Gaussian smearing, from which the energies are extrapolated to none. r²SCAN+rVV10 (cutoff 510 eV) chose the structures. PBEsol (510 eV) and rev-vdW-DF2 (510 eV) relaxed those again wherever they give a value, with no wider search. All are on r²SCAN+rVV10's lattice. HSE06+D3(BJ) (510 eV) gives single points on r²SCAN+rVV10's structures. In the DFT code each final energy had a search for lower electronic states with collinear spins, which doesn't try every magnetic order. There is no spin–orbit, zero-point or thermal term, and no vibrations were calculated. The free atom is in each method's lowest state, which needn't be the real atom's.", "search": "The learned potentials PET-MAD-S v1.6.0 and PET-OMat-S v1.0.0 (with D3) and a third one relaxed 490 random, grown and altered starts, and any that split or came within 4.3 Å of its periodic image was dropped. r²SCAN+rVV10 at 450 eV on a 1×1 k-mesh shifted off Γ began to relax 24 of their low structures, and went on with 7, of which 5 had the full settings. A potential also chose some of the relaxations' steps, but every structure here ends on DFT's own forces (at most 0.06 eV/Å, or 0.08 in the other relaxed methods).", "definitions": "A cluster is heaped if an atom sits on top of others, or stands over 1.2 Å above one and clearly further from the slab, so an upright one counts. Any other is called flat, and can be tilted, puckered or even three-dimensional. Either may be a saddle. One under which a bond of the slab has parted counts apart, as reacted. Reactions, alloying and defects weren't searched for. But for their difference, the energies are of the lower of flat and heaped, and a positive binding is a gain.", "known_errors": "This method missed our own marks against measurements. In r²SCAN+rVV10, dimers' binding on metals had a median error of 47% (0.09 eV; always guessing the measured median gives 34%), too strong in 6 of 14, with the right sign in 10 of 11 changes over 0.1 eV. Lone atoms' binding, nearly all on metals, had a median error of 26% (0.53 eV; always guessing the measured median gives 15%), too strong in 21 of 26, with the right sign in 48 of 62 changes over 0.1 eV. Whether the flat cluster of six is the lower gave the observed wetting in 50 of 59 pairs, and wrongly said 'wets' in 9 and 'does not wet' in 0, while guessing that metals alone are wetted gets 50. No nitride, silica or passivated face was among these. A search of twice the effort from another seed, on 25 random pairs of this sort, ended over 0.1 eV lower for 8 of 129 structures and as much higher for 1 (by at most 1.2 eV, or 11% of that one's binding against free atoms). It found 6 forms that the first hadn't, and missed 3. With a denser mesh (and a metal one layer thicker) or a wider sheet, the binding per atom of 12 clusters of four against free atoms moved by at most 0.09 eV (2%). Heaped less flat moved by at most 0.11 eV (10% of its mean size), but for one case whose new search missed the lowest heap, by 2.0 eV.", "doubts": ["Some of these results are doubtful; see the notes after them."], "note": "Its flat form's atoms differ in height by 1.6 Å, so that form isn't a level layer.", "energies_eV": {"heaped less flat, for the whole cluster (positive if flat is lower)": {"r²SCAN+rVV10": -0.47, "PBEsol": -0.55, "rev-vdW-DF2": -0.31, "HSE06+D3(BJ)": -0.65}, "binding per atom, against lone adatoms": {"r²SCAN+rVV10": -0.19, "PBEsol": -0.04, "rev-vdW-DF2": -0.01, "HSE06+D3(BJ)": -0.34}, "binding of the last atom, against a lone adatom": {"r²SCAN+rVV10": -0.62, "PBEsol": -0.07, "rev-vdW-DF2": -0.27}, "energy per atom over the bulk metal": {"r²SCAN+rVV10": 1.85, "PBEsol": 1.76, "rev-vdW-DF2": 1.69}, "binding per atom, against free atoms": {"r²SCAN+rVV10": 6.51, "PBEsol": 7.38, "rev-vdW-DF2": 7.04, "HSE06+D3(BJ)": 6.51}, "binding against two clusters, of 4 and 2 atoms": {"r²SCAN+rVV10": -0.82, "PBEsol": -1.0, "rev-vdW-DF2": -1.02, "HSE06+D3(BJ)": -0.73}, "binding against two clusters, of 3 and 3 atoms": {"r²SCAN+rVV10": -1.92, "PBEsol": -1.39, "rev-vdW-DF2": -1.52}}, "agreement_on_the_sign": {"heaped less flat, for the whole cluster (positive if flat is lower)": "all 4 methods agree", "binding per atom, against lone adatoms": "too close to tell, as a value is within 0.04 eV of zero"}, "reacted_over_the_lowest_intact_in_r²SCAN+rVV10_eV": -0.22, "structures_in_r²SCAN+rVV10": {"surface_cell_ang": [[13.16, 0.0], [-6.58, 11.4]], "flat": {"shape": "planar", "raised_atoms": 0, "distances_between_neighbours_ang": [2.35, 2.41, 2.45, 2.48, 2.54, 2.9, 2.96, 3.15], "each_atom's_nearest_in_the_slab_ang": ["N 1.88", "N 2.02", "N 1.92", "N 2.20, Si 2.37", "N 2.07, N 2.15, N 2.16", "N 2.24"], "heights_over_the_clean_slab's_highest_atom_but_H_ang": [1.23, 1.36, 1.11, 1.38, 0.43, 1.99], "largest_move_of_a_slab_atom_but_H_ang": 0.58, "bader_charge_e": 3.34, "atoms'_Hirshfeld_moments_muB": [0.2, -0.2, 1.0, 0.0, -0.7, -0.3], "moment_of_the_cell_muB": 0.0, "highest_filled_and_lowest_empty_level_on_the_mesh_from_the_vacuum_eV": [-4.5, -3.9], "binding_within_the_cluster_lifted_off_and_frozen_eV": 18.31, "binding_of_that_frozen_cluster_to_the_slab_eV": 20.25, "distance_to_its_periodic_image_ang": 8.0, "atoms_from_its_middle_ang": ["W -0.54 -2.66 -0.02", "W 1.73 1.95 0.11", "W -0.14 3.34 -0.14", "W -0.11 0.20 0.13", "W -2.44 -1.35 -0.82", "W 1.50 -1.48 0.74"], "nearest_slab_atoms_ang": ["N 0.24 -2.99 -1.71", "N 0.34 4.56 -1.54", "N 2.57 1.21 -1.57", "N -3.93 -2.60 -1.53", "N -1.82 -1.66 -2.86", "N -1.58 0.51 -1.48", "N 2.56 -1.53 -1.24", "Si 1.50 -0.11 -1.58", "Si -2.09 2.22 -1.35", "Si -3.60 -1.83 -3.07", "Si 2.10 4.27 -1.39", "Si 1.91 -3.26 -1.37", "Si -1.04 -0.07 -3.02", "Si -4.65 0.51 -1.50", "N -4.13 -0.24 -3.03", "Si -0.78 -3.10 -3.05", "Si -0.72 4.55 -2.92", "N -1.67 3.07 -2.89", "Si -1.98 -5.20 -1.30", "N 0.64 -0.27 -3.07", "Si 3.19 1.99 -2.96"]}, "heaped": {"shape": "three-dimensional", "raised_atoms": 1, "distances_between_neighbours_ang": [2.35, 2.43, 2.46, 2.51, 2.59, 2.77, 2.9], "each_atom's_nearest_in_the_slab_ang": ["N 1.95, N 2.04", "N 2.08", "N 2.02", "N 2.11, N 2.26, N 2.35", "N 1.93, N 2.09", "N 3.41"], "heights_over_the_clean_slab's_highest_atom_but_H_ang": [0.53, 1.37, 1.24, 0.52, 0.49, 2.65], "largest_move_of_a_slab_atom_but_H_ang": 0.62, "bader_charge_e": 3.65, "atoms'_Hirshfeld_moments_muB": [0.8, 0.1, 0.8, -0.2, -0.9, -0.5], "moment_of_the_cell_muB": 0.0, "highest_filled_and_lowest_empty_level_on_the_mesh_from_the_vacuum_eV": [-4.34, -3.88], "binding_within_the_cluster_lifted_off_and_frozen_eV": 15.38, "binding_of_that_frozen_cluster_to_the_slab_eV": 23.66, "distance_to_its_periodic_image_ang": 6.8, "atoms_from_its_middle_ang": ["W -4.09 1.50 -0.61", "W -1.92 0.82 0.24", "W 2.07 -0.89 0.11", "W 0.39 1.36 -0.61", "W 3.04 -3.16 -0.64", "W 0.50 0.37 1.51"], "nearest_slab_atoms_ang": ["N 1.43 -3.80 -1.47", "N -3.75 3.24 -1.42", "N 2.75 0.12 -1.50", "N -5.27 0.04 -1.39", "N -1.05 0.11 -1.52", "N 4.94 -3.64 -1.41", "N 1.05 3.38 -1.36", "N 0.84 1.22 -2.91", "Si -6.33 1.43 -1.36", "Si 4.17 -5.20 -1.37", "Si -2.25 -1.17 -1.23", "Si 0.54 -2.28 -1.28", "Si -2.03 3.05 -1.22", "Si 4.35 -0.53 -1.31", "Si -0.88 0.97 -2.99", "Si 1.60 2.77 -2.88", "N -5.87 2.25 -2.88", "Si -4.75 3.56 -2.81", "N 3.27 -5.28 -2.89", "Si 1.86 -0.19 -2.91", "Si 1.59 -4.89 -2.82", "N -1.56 2.52 -2.86", "N 0.84 -1.57 -2.90", "Si 5.68 -2.83 -2.74"]}, "reacted": {"shape": "three-dimensional", "distances_between_neighbours_ang": [2.31, 2.48, 2.49, 2.63, 2.73, 3.08], "each_atom's_nearest_in_the_slab_ang": ["N 1.93, N 2.03", "N 2.05", "N 1.96", "N 2.16, N 2.21, N 2.29", "N 2.02, N 2.02", "N 1.98"], "heights_over_the_clean_slab's_highest_atom_but_H_ang": [0.16, 1.36, 1.22, 0.54, 0.41, 1.47], "slab_bonds_parted": {"N–Si": 1, "Si–Si": 2}, "largest_move_of_a_slab_atom_but_H_ang": 1.29, "bader_charge_e": 4.49, "atoms'_Hirshfeld_moments_muB": [0.4, 1.5, 1.2, -0.2, -1.7, 0.4], "moment_of_the_cell_muB": 2.0, "highest_filled_and_lowest_empty_level_on_the_mesh_from_the_vacuum_eV": [-4.31, -3.79], "distance_to_its_periodic_image_ang": 6.4, "atoms_from_its_middle_ang": ["W -3.62 1.58 -0.70", "W -1.24 1.01 0.50", "W 2.67 -0.41 0.36", "W 1.25 1.29 -0.32", "W 4.16 -2.97 -0.45", "W -3.22 -0.49 0.61"], "nearest_slab_atoms_ang": ["N -4.19 -0.22 -1.09", "N 3.74 -0.50 -1.27", "N 5.90 -3.64 -1.21", "N 2.40 -3.64 -1.18", "N -2.90 3.41 -1.19", "N -0.38 0.15 -1.16", "N 1.70 1.13 -2.48", "N 1.80 3.37 -1.11", "N -4.84 2.23 -2.53", "Si 5.03 -5.15 -1.07", "Si -5.95 2.20 -1.03", "Si -1.49 -1.25 -0.99", "Si -1.23 3.13 -0.96", "Si 1.39 -2.20 -1.00", "Si -0.05 0.94 -2.66", "Si 5.47 -0.61 -1.04", "Si -3.81 3.70 -2.58", "Si 2.43 2.74 -2.58", "Si 2.75 -0.29 -2.64", "N 4.14 -5.26 -2.60", "Si 2.47 -4.80 -2.50", "N -0.72 2.51 -2.59", "Si 6.62 -2.86 -2.55", "Si -4.06 -1.15 -2.55", "N 6.02 -1.24 -2.60", "N 1.61 -1.56 -2.65", "N -2.33 -1.32 -2.56"]}}, "states_in_HSE06+D3(BJ)": {"flat": {"moment_of_the_cell_muB": 0.0, "highest_filled_and_lowest_empty_level_on_the_mesh_from_the_vacuum_eV": [-4.64, -3.61]}, "heaped": {"moment_of_the_cell_muB": 0.0, "highest_filled_and_lowest_empty_level_on_the_mesh_from_the_vacuum_eV": [-4.5, -3.61]}, "clean slab": {"band_edges_from_the_vacuum_on_a_3x3_mesh_through_Gamma_eV": [-6.75, -3.02]}, "D3's_part_of_heaped_less_flat_which_can_jump_with_coordination_eV": -0.21}, "lone_adatom": {"binding_against_the_free_atom_eV": {"r²SCAN+rVV10": 6.69, "PBEsol": 7.42, "rev-vdW-DF2": 7.06, "HSE06+D3(BJ)": 6.85}, "in_r²SCAN+rVV10": {"each_atom's_nearest_in_the_slab_ang": ["N 1.95, N 2.17"], "heights_over_the_clean_slab's_highest_atom_but_H_ang": [0.36], "largest_move_of_a_slab_atom_but_H_ang": 0.5, "bader_charge_e": 1.35, "atoms'_Hirshfeld_moments_muB": [1.9], "moment_of_the_cell_muB": 2.0, "highest_filled_and_lowest_empty_level_on_the_mesh_from_the_vacuum_eV": [-5.41, -3.82]}}, "free_atom's_unpaired_electrons": {"r²SCAN+rVV10": 6.0, "PBEsol": 6.0, "rev-vdW-DF2": 6.0, "HSE06+D3(BJ)": 6.0}, "bulk_metal_cohesive_energy_eV": {"r²SCAN+rVV10": 8.35, "PBEsol": 9.14, "rev-vdW-DF2": 8.73}, "clean_slab_in_r²SCAN+rVV10": {"band_edges_from_the_vacuum_on_a_3x3_mesh_through_Gamma_eV": [-6.19, -3.34]}, "other_runs": "Those of the lone adatom, the clean slab and the other references are in this pair's record of two atoms, and each smaller cluster's in its own.", "notes_on_the_results": {"doubts": ["An atom of the heaped cluster of 5 lies 0.8 Å below the slab's highest atom but H, and so in the surface or a hollow of it.", "The lone adatom is only metastable. A separate search found one that stretches or opens a bond of the surface, and is more strongly bound by 0.38 eV in PBEsol (5% of its binding), 0.36 eV in rev-vdW-DF2 (5% of its binding) and 0.36 eV in r²SCAN+rVV10 (5% of its binding).", "With 2 and 6 W a reacted structure lies lower in r²SCAN+rVV10, so the intact ones that the energies use are only metastable.", "The program questioned the state or energy of the heaped cluster in HSE06+D3(BJ) (unconfirmed_state)."]}, "run_times": ["relaxations with a learned potential, and not DFT, 5 runs (129 atoms): 1 to 35 s each on one shared H100.", "search for a cluster's structures on the learned potential PET-MAD-S v1.6.0 (129 atoms): 697 s on 8 vCPUs (Intel Xeon).", "search for a cluster's structures on the learned potential PET-OMat-S v1.0.0 (129 atoms): 496 s on 8 vCPUs (AMD EPYC).", "r²SCAN+rVV10 points of a first look at a cluster, in the DFT code, 10 runs (129 atoms): 186 to 507 s each on 8 vCPUs (AMD EPYC, Intel Xeon).", "r²SCAN+rVV10 points of a first look at a cluster (first steps chosen on PET-MAD-S v1.6.0, corrected to them), in the DFT code, 7 runs (129 atoms): 272 to 446 s each on 8 vCPUs (AMD EPYC, Intel Xeon).", "r²SCAN+rVV10 points of a first look at a cluster (first steps chosen on PET-OMat-S v1.0.0, corrected to them), in the DFT code, 7 runs (129 atoms): 319 to 584 s each on 8 vCPUs (AMD EPYC, AMD EPYC 9755, Intel Xeon).", "r²SCAN+rVV10 points that relax a cluster (first steps chosen on PET-OMat-S v1.0.0, corrected to them), in the DFT code, 3 runs (129 atoms): 76 to 1,264 s each on 8 vCPUs (AMD EPYC).", "r²SCAN+rVV10 points that relax a cluster (first steps chosen on PET-MAD-S v1.6.0, corrected to them), in the DFT code, 3 runs (129 atoms): 156 to 5,278 s each on 8 vCPUs (AMD EPYC, Intel Xeon).", "r²SCAN+rVV10 points that relax a cluster, in the DFT code (129 atoms): 284 s on 8 vCPUs (AMD EPYC).", "r²SCAN+rVV10 points that relax a cluster, with the search for lower states (first steps chosen on PET-OMat-S v1.0.0, corrected to them), in the DFT code, 2 runs (129 atoms): 1,812 to 2,472 s each on 16 vCPUs (Intel Xeon).", "r²SCAN+rVV10 points that relax a cluster, with the search for lower states (first steps chosen on PET-MAD-S v1.6.0, corrected to them), in the DFT code, 3 runs (129 atoms): 1,455 to 3,645 s each on 16 vCPUs (Intel Xeon).", "PBEsol points that relax a cluster, with the search for lower states (first steps chosen on PET-OMat-S v1.0.0, corrected to them), in the DFT code (129 atoms): 262 s on 16 vCPUs (AMD EPYC).", "rev-vdW-DF2 points that relax a cluster, with the search for lower states (first steps chosen on PET-OMat-S v1.0.0, corrected to them), in the DFT code (129 atoms): 246 s on 16 vCPUs (AMD EPYC).", "HSE06+D3(BJ) single point of a cluster on its slab, with the search for lower states, in the DFT code, 2 runs (129 atoms): 3,935 to 5,991 s each on 32 vCPUs (Intel Xeon).", "r²SCAN+rVV10 single points of a cluster lifted off its slab, with the search for lower states, in the DFT code, 2 runs (6 atoms): 344 to 569 s each on 8 vCPUs (AMD EPYC).", "PBEsol points that relax a cluster, with the search for lower states (first steps chosen on PET-MAD-S v1.6.0, corrected to them), in the DFT code (129 atoms): 826 s on 16 vCPUs (Intel Xeon).", "rev-vdW-DF2 points that relax a cluster, with the search for lower states (first steps chosen on PET-MAD-S v1.6.0, corrected to them), in the DFT code (129 atoms): 719 s on 16 vCPUs (AMD EPYC)."]}